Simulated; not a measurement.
{"formula": "Fr5AgO2Te", "space_group": "P4/mmm", "property": "orbital make-up of the electronic states", "method": {"name": "r²SCAN+rVV10, with Löwdin's projections of the states", "program": "our DFT code", "known_error": "In our tests on 61 crystals, our DFT code and VASP agreed within 0.05 eV on a centre and 1 point on a share nine times in ten, but another choice of orbitals often changes a share by 10 to 60% of itself, and typically moves a centre by 0.1 eV, or by 0.3 for an early metal's d and 0.7 for a metal's p."}, "notes": ["Our DFT code projects the states on free atoms' orbitals, made orthogonal by Löwdin's method, and our own script averages over energy, so counts and shares are approximate.", "A shell's centre is the mean energy of the middle 80% of its filled states, over all its element's atoms, and its marks are the means around their 10% and 90% points. Its count includes its share of the bonds, so a formally empty shell has one too.", "What a shell has below the lowest energy that is counted, as in the 2s bands of N, O and F, is left out, so its count can be short.", "Energies are from the valence-band top, and states are counted down to −12 eV, or −17 for Te 5s. A shell may have gaps between its marks, so its centre is a mean and needn't be a level. Weight in a distant band can pull a mark far out, and the centre too.", "The shares of the highest filled and the lowest empty state are means over any states that are degenerate with them. Those within 0.3 eV can differ, since a flatter band nearby can outweigh that state.", "These states are calculated without spin–orbit coupling, which would split Te 5p.", "The remaining notes are on the crystal's structure and ground state.", "Nearly all the compounds of Fr from which the hull is built are copies of like elements' compounds, so a missing competing phase is likelier than usual.", "r²SCAN+rVV10 puts Cu's and Ag's filled d levels too high, so such a compound's gap is typically 0.6 to 1.1 eV too narrow, and can close."], "caution": "Some of these results are doubtful; see the notes after them.", "structure": {"cell": {"a": 6.039, "c": 9.945}, "sites": [["Fr", "1a", 0, 0, 0], ["Fr", "4i", 0, 0.5, 0.2688], ["Ag", "1b", 0, 0, 0.5], ["O", "2g", 0, 0, 0.298], ["Te", "1c", 0.5, 0.5, 0]], "relaxed_in": "r²SCAN+rVV10", "starting_structure": "a guess, made by putting other elements into another crystal's structure, with its cell estimated from like compounds, by learned potentials and a fit to DFT's volumes"}, "values": {"filled_shells": {"Ag 4d": {"electrons_per_atom": 9.6, "centre_eV": -3.78, "lower_mark_eV": -4.4, "upper_mark_eV": -2.2}, "O 2p": {"electrons_per_atom": 5.3, "centre_eV": -1.4, "lower_mark_eV": -4.2, "upper_mark_eV": -0.2}, "Te 5s": {"electrons_per_atom": 1.9, "centre_eV": -9.77, "lower_mark_eV": -10.0, "upper_mark_eV": -8.3}, "Te 5p": {"electrons_per_atom": 5.3, "centre_eV": -1.14, "lower_mark_eV": -1.4, "upper_mark_eV": -1.0}}, "shares_within_0.3_eV_of_the_valence_band_top_percent": {"O 2p": 80, "Ag 4d": 13, "the rest": 6}, "shares_within_0.3_eV_of_the_conduction_band_bottom_percent": {"O 2p": 6, "Ag 4d": 4, "Te 5s": 4, "Te 5p": 3, "the rest": 82}, "shares_of_the_highest_filled_state_percent": {"O 2p": 81, "Ag 4d": 12, "Te 5p": 1, "the rest": 6}, "shares_of_the_lowest_empty_state_percent": {"Ag 4d": 6, "O 2p": 6, "Te 5s": 5, "the rest": 82}}, "ground_state": {"method": "r²SCAN+rVV10", "program": "our DFT code", "energy_above_hull_meV_per_atom": 27, "magnetic_order": "none"}, "notes_on_the_results": {"notes": ["The rest of the states lies in shells that aren't named, such as most elements' outer s, or in no orbital, as between the atoms. At the conduction-band bottom it is so large that the named shells are a poor description. Most metals' empty p shells aren't projected on, so their neighbours' counts and shares take in part of that weight."]}, "run_times": {"this_property": ["Our DFT code, r²SCAN+rVV10 single point with density of states (9 atoms, 75 k-points, 486-point k-mesh for the density of states): 29 s on 16 vCPUs (Intel Xeon)."]}}